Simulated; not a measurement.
{"formula": "Ti5Ru6As", "space_group": "Immm", "property": "orbital make-up of the electronic states", "method": {"name": "r²SCAN, with Löwdin's projections of the states", "program": "our DFT code", "known_error": "In our tests on 61 crystals, our DFT code and VASP agreed within 0.05 eV on a centre and 1 point on a share nine times in ten, but another choice of orbitals often changes a share by 10 to 60% of itself, and typically moves a centre by 0.1 eV, or by 0.3 for an early metal's d and 0.7 for a metal's p."}, "notes": ["Our DFT code projects the states on free atoms' orbitals, made orthogonal by Löwdin's method, and our own script averages over energy, so counts and shares are approximate.", "A shell's centre is the mean energy of the middle 80% of its filled states, over all its element's atoms, and its marks are the means around their 10% and 90% points. Its count includes its share of the bonds, so a formally empty shell has one too.", "Energies are from the Fermi level, and states are counted down to −12 eV, or −17 for Ti 3d, As 4s and As 4p. A shell may have gaps between its marks, so its centre is a mean and needn't be a level. Weight in a distant band can pull a mark far out, and the centre too.", "Densities of states are of both spins, and are converged to about 5%, except beside narrow peaks and in dips. Those at the Fermi level are averaged over about 0.1 eV, so beside a steep edge they take in its tail.", "The rest of the states lies in shells that aren't named, such as most elements' outer s, or in no orbital, as between the atoms. Most metals' empty p shells aren't projected on, so their neighbours' counts and shares take in part of that weight."], "values": {"filled_shells": {"Ti 3d": {"electrons_per_atom": 2.8, "centre_eV": -3.17, "lower_mark_eV": -5.1, "upper_mark_eV": -1.1}, "Ru 4d": {"electrons_per_atom": 7.4, "centre_eV": -3.46, "lower_mark_eV": -5.2, "upper_mark_eV": -1.9}, "As 4s": {"electrons_per_atom": 1.5, "centre_eV": -13.33, "lower_mark_eV": -13.7, "upper_mark_eV": -7.2}, "As 4p": {"electrons_per_atom": 3.5, "centre_eV": -6.0, "lower_mark_eV": -7.3, "upper_mark_eV": -2.3}}, "states_at_the_fermi_level_per_eV_per_atom": 0.24, "mean_states_per_eV_per_atom_in_ranges_from_the_fermi_level": {"−1.5 to 0 eV": 0.28, "−0.3 to 0 eV": 0.15, "0 to 0.3 eV": 0.71, "0 to 1.5 eV": 1.56}, "shares_at_the_fermi_level_percent": {"Ti 3d": 72, "Ru 4d": 22, "As 4s": 1, "the rest": 5}, "states_at_the_fermi_level_per_eV_per_atom_of_its_element": {"Ti 3d": 0.41, "Ru 4d": 0.1, "As 4s": 0.042, "As 4p": 0.009}}, "structure": {"cell": {"a": 4.311, "b": 6.099, "c": 12.963}, "sites": [["Ti", "2a", 0, 0, 0], ["Ti", "4i", 0, 0, 0.3341], ["Ti", "4j", 0.5, 0, 0.1676], ["Ru", "4h", 0, 0.2489, 0.5], ["Ru", "8l", 0, 0.251, 0.1658], ["As", "2d", 0.5, 0, 0.5]], "relaxed_in": "r²SCAN", "starting_structure": "a guess, made by putting other elements into another crystal's structure, and relaxing or resizing it with learned potentials"}, "ground_state": {"method": "r²SCAN", "program": "our DFT code", "energy_above_hull_meV_per_atom": 17, "magnetic_order": "none"}, "notes_on_the_results": {"notes": ["Within 1.5 eV of the Fermi level the density of states, per eV and atom and averaged over about 0.1 eV, is highest (2.23) at +0.65 eV. Within 1.5 eV of the Fermi level it is lowest (0.11) at −0.40 eV."]}, "run_times": {"this_property": ["Our DFT code, r²SCAN single point with density of states (12 atoms, 9×9×9 k-mesh, 16×16×16 k-mesh for the density of states): 68 s on 16 vCPUs (AMD EPYC)."]}}